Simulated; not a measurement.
{"material": "I4/m Hf₅Te₄(100) on P4mm PbTiO₃(100)", "family": "metals on semiconductors and insulators", "design": {"substrate": "PbTiO3", "film": "Hf5Te4", "fit": 1}, "method": "One abrupt interface between two stoichiometric slabs in vacuum, at 0 K, with the film strained to the substrate. Indices are on the axes of each space group's standard setting. Each crystal was relaxed beforehand in r²SCAN+rVV10 in VASP. The learned potential PET-MAD ranked its faces and endings, and with D3 chose the arrangement, and but for magnetic metals and some other magnets set the film's thinning and inner displacements and each slab's far face, which DFT holds as they are. r²SCAN+rVV10 in our DFT code (PAW, 480 eV, dipole correction) relaxed up to 6 Å on each side of the interface, and the same atoms of each slab alone, for up to three pairs of endings. The values are those of the pair with the highest work of separation less the cost of its two cuts, which is the potential's less what the bare slabs gain in DFT. Band edges are those of the unstrained bulk crystals in HSE06, plus any spin–orbit shift from r²SCAN in VASP, lined up by the atoms' potentials in each slab's middle, and followed to the interface along any field there.", "check_against_measurements": {"summary": "The barriers were compared with published measurements on 249 pairs, whatever face was measured and with a pair's two barriers related by its measured gap, and were 0.45 eV off for electrons and 0.53 for holes (root mean square), with the largest misses on wide gaps. Their differences between two substrates under one metal beat predicting none, though for electrons only narrowly without the gaps of over 5 eV, but those between two metals on one substrate didn't: they were 0.44 eV off against 0.38, though 70% of those measured at 0.2 eV or more had the right sign. The works were compared with those of 62 pairs, mostly from liquid drops on ceramics or glass and then raised by 28% (the median by which the solid metals' calculated surface energies exceed their liquids' measured surface tensions), and were 0.76 J/m² too high on average, most of all on nitrides, SiC and diamond, and their differences were worse than predicting none (1.04 against 0.54 J/m²). The dipole is unchecked. Where two metals' barriers were calculated to differ by 0.65 eV or more, the measured difference was typically a third of that, so a ranking of metals is the calculation's, and may not hold in real contacts. The 25 electron barriers that were calculated at 0.6 eV or less, with 1.5 eV or more for holes, were 0.5 eV too low on average. About a fifth of the library was added after this comparison: most of its magnets, ordered alloys and semimetals, every crystal of over 24 atoms, and those with Pr, Nd or a noble gas. Eleven electron barriers with those metals, seven of them Cr's, were then 0.77 eV off, or 0.43 without Cr on BN, which was 2.2 eV too low. Three more were stopped unfinished.", "properties": {"electron barrier": {"bar": "missed, with an error in a change of substrate of 0.63 eV, against a bar of 0.40 and 1.31 for predicting no change", "least_change_taken_as_resolved": "0.65 eV"}, "hole barrier": {"bar": "missed, with an error in a change of substrate of 0.80 eV, against a bar of 0.40 and 1.71 for predicting no change", "least_change_taken_as_resolved": "0.8 eV"}}, "failed": {"a barrier's change between two metals on one substrate": "an error of 0.44 eV, against a bar of 0.40 and 0.38 for predicting no change", "work of separation": "an error in a change of 1.04 J/m², against a bar of 0.45 and 0.54 for predicting no change"}}, "known_limit": "Against measurements of liquid metals on crystals with a gap, this method's works of separation did worse than predicting no change. They are those of ideal, clean faces, and can be many times the measured ones, above all on diamond, SiC and nitrides.", "warnings": ["Nothing tests how far the two crystals would react in time, or whether this interface could be grown. Other faces, endings or oxygen contents can give very different values."], "caution": "Some of these results are doubtful; see the notes after them.", "substrate": {"formula": "PbTiO3", "space_group": "P4mm", "lattice_lengths_A": [3.895, 3.895, 4.133], "face": "(100)", "cells_in_the_ending": 1, "outer_planes_before_relaxing": "TiO₂, PbO at 1.9 Å", "on_the_relaxed_bare_face": "each element's outermost atom lies at a depth of 0.0 Å for O, 0.2 Å for Ti and 1.7 Å for Pb", "hse06_gap_eV": 2.86, "r2scan_rvv10_gap_without_spin_orbit_coupling_eV": 2.0, "spin_orbit_coupling_included": true, "bare_ionisation_energy_eV": 6.16, "bare_electron_affinity_eV": 3.3}, "film": {"formula": "Hf5Te4", "space_group": "I4/m", "lattice_lengths_A": [10.664, 10.664, 3.773], "face": "(100)", "cells_in_the_ending": 1, "outer_planes_before_relaxing": "Te, Hf at 1.0 Å, Hf at 1.6 Å, Te at 2.5 Å", "on_the_relaxed_bare_face": "each element's outermost atom lies at a depth of 0.0 Å for Te and 1.2 Å for Hf", "note": "The lattice lengths are the unstrained crystal's, and the bare levels the strained film's.", "bare_work_function_eV": 3.45}, "fit": "2 cells of Hf₅Te₄(100) on 5 of PbTiO₃(100), with [001] along [010], in 80.5 Å² and 179 atoms; the film is strained by +3.2% and −3.1% in the plane and +0.5% along its normal", "values": {"electron_barrier_eV": 0.33, "hole_barrier_eV": 2.53, "work_of_separation_J_per_m2": 0.53, "shortest_distance_across_A": 1.93, "interface_dipole_eV": -0.17}, "standard_errors": {"electron_barrier_eV": 0.2, "hole_barrier_eV": 0.2, "interface_dipole_eV": 0.2}, "definitions": {"electron_barrier_eV": "The substrate's conduction edge less the Fermi level.", "hole_barrier_eV": "The Fermi level less the substrate's valence edge.", "work_of_separation_J_per_m2": "The energy to part the interface into two relaxed slabs, with the film still strained.", "shortest_distance_across_A": "The shortest distance between an atom of the substrate and one of the film.", "interface_dipole_eV": "How far joining raises the film's levels against the substrate's, from where a common vacuum level puts them.", "standard_errors": "Rough allowances for tied endings, a field in a slab, charge in r²SCAN's bands or a semimetal's gap on the k-mesh. They aren't statistical, and leave out the method's own error."}, "search": ["the learned potential PET-MAD, with D3's dispersion, relaxed 32 placings of 2 pairs of endings, and has a work of separation of 0.60 J/m² for this one", "PbTiO₃ ends, before relaxing and in one cell of its face, in TiO₂, PbO at 1.9 Å", "Hf₅Te₄ ends, before relaxing and in one cell of its face, in Te, Hf at 1.0 Å, Hf at 1.6 Å, Te at 2.5 Å"], "other_endings": ["in the same DFT with PbTiO₃ ending in PbO, TiO₂ at 1.9 Å, which ranks 0.31 J/m² behind: electron barrier 1.12 eV, hole barrier 1.73 eV, dipole +0.06 eV and work of separation 0.23 J/m², with a bare ionisation energy of 5.13 eV for PbTiO₃ and Te–O nearest across (its joined cell's furthest atom, of Hf, moved 0.31 Å)"], "bonding": "shortest distance across 1.93 Å (Hf–O, the film's atom first); contacts within 1.17 times their covalent radii and 0.7 Å of both atoms' shortest: Hf–O 1.2 per nm² at 1.93 Å, Te–Ti 2.5 per nm² at 3.11–3.14 Å", "structure": {"cell_A": [[3.895, 0.0, 0.0], [0.0, 20.665, 0.0], [0.0, 0.0, 50.4]], "symbols": "Pb O Ti O O Pb O Ti O O Pb O Ti O O Pb O Ti O O Pb O Ti O O Pb O Ti O O Pb O Ti O O Pb O Ti O O Pb O Ti O O Pb O Ti O O Pb O Ti O O Pb O Ti O O Pb O Ti O O Pb O Ti O O Pb O Ti O O Pb O Ti O O Pb O Ti O O Pb O Ti O O Pb O Ti O O Pb O Ti O O Pb O Ti O O Pb O Ti O O Pb O Ti O O Pb O Ti O O Pb O Ti O O Te Hf Hf Te Hf Te Hf Hf Te Te Hf Hf Te Hf Te Hf Hf Te Te Hf Hf Te Hf Te Hf Hf Te Te Hf Hf Te Hf Te Hf Hf Te Te Hf Hf Te Hf Te Hf Hf Te Te Hf Hf Te Hf Te Hf Hf Te", "substrate_atoms": 125, "positions_from_the_learned_potential_A": [[0.01, 20.49, 6.77], [1.95, 2.58, 6.76], [1.95, 2.21, 8.6], [1.94, 0.44, 8.62], [3.89, 2.58, 8.64], [0.01, 20.65, 10.63], [1.94, 2.56, 10.61], [1.95, 2.23, 12.54], [1.95, 0.44, 12.54], [0.0, 2.54, 12.54], [0.0, 0.02, 14.49], [1.95, 2.54, 14.49], [1.95, 2.23, 16.44], [1.95, 0.44, 16.44], [0.0, 2.54, 16.44], [0.0, 0.02, 18.39], [1.95, 2.54, 18.39], [1.96, 2.29, 20.38], [1.95, 0.49, 20.46], [0.03, 2.57, 20.37], [3.84, 0.06, 22.23], [2.05, 2.66, 22.33], [1.96, 2.96, 24.38], [2.26, 2.22, 26.06], [0.16, 2.68, 24.17], [0.01, 3.96, 6.77], [1.95, 6.71, 6.76], [1.95, 6.35, 8.6], [1.94, 4.57, 8.62], [3.89, 6.71, 8.64], [0.01, 4.12, 10.63], [1.94, 6.69, 10.61], [1.95, 6.36, 12.54], [1.95, 4.58, 12.54], [0.0, 6.68, 12.54], [0.0, 4.15, 14.49], [1.95, 6.68, 14.49], [1.95, 6.36, 16.44], [1.95, 4.58, 16.44], [0.0, 6.68, 16.44], [0.0, 4.15, 18.39], [1.95, 6.68, 18.39], [1.97, 6.38, 20.27], [1.98, 4.6, 20.31], [0.02, 6.69, 20.33], [0.04, 4.23, 22.22], [1.97, 6.65, 22.28], [2.08, 6.64, 24.08], [2.01, 4.76, 24.4], [0.0, 6.77, 24.3], [0.01, 8.09, 6.77], [1.95, 10.85, 6.76], [1.95, 10.48, 8.6], [1.94, 8.7, 8.62], [3.89, 10.84, 8.64], [0.01, 8.25, 10.63], [1.94, 10.82, 10.61], [1.95, 10.5, 12.54], [1.95, 8.71, 12.54], [0.0, 10.81, 12.54], [0.0, 8.28, 14.49], [1.95, 10.81, 14.49], [1.95, 10.5, 16.44], [1.95, 8.71, 16.44], [0.0, 10.81, 16.44], [0.0, 8.28, 18.39], [1.95, 10.81, 18.39], [1.95, 10.5, 20.27], [1.95, 8.71, 20.34], [3.89, 10.8, 20.33], [0.08, 8.41, 22.24], [1.91, 10.82, 22.24], [1.99, 10.52, 24.07], [1.96, 8.7, 24.08], [3.84, 10.75, 24.13], [0.01, 12.23, 6.77], [1.95, 14.98, 6.76], [1.95, 14.61, 8.6], [1.94, 12.84, 8.62], [3.89, 14.98, 8.64], [0.01, 12.38, 10.63], [1.94, 14.96, 10.61], [1.95, 14.63, 12.54], [1.95, 12.84, 12.54], [0.0, 14.94, 12.54], [0.0, 12.41, 14.49], [1.95, 14.94, 14.49], [1.95, 14.63, 16.44], [1.95, 12.84, 16.44], [0.0, 14.94, 16.44], [0.0, 12.41, 18.39], [1.95, 14.94, 18.39], [1.94, 14.59, 20.28], [1.94, 12.83, 20.29], [3.88, 14.93, 20.34], [0.01, 12.42, 22.33], [1.92, 14.82, 22.29], [1.94, 14.52, 24.12], [1.93, 12.76, 24.27], [3.85, 14.79, 24.31], [0.01, 16.36, 6.77], [1.95, 19.11, 6.76], [1.95, 18.75, 8.6], [1.94, 16.97, 8.62], [3.89, 19.11, 8.64], [0.01, 16.52, 10.63], [1.94, 19.09, 10.61], [1.95, 18.76, 12.54], [1.95, 16.98, 12.54], [0.0, 19.07, 12.54], [0.0, 16.55, 14.49], [1.95, 19.07, 14.49], [1.95, 18.76, 16.44], [1.95, 16.98, 16.44], [0.0, 19.07, 16.44], [0.0, 16.55, 18.39], [1.95, 19.07, 18.39], [1.92, 18.76, 20.31], [1.92, 17.0, 20.38], [3.86, 19.13, 20.4], [3.88, 16.45, 22.36], [1.86, 19.12, 22.34], [1.91, 18.56, 24.13], [1.88, 16.83, 24.2], [3.75, 18.97, 24.25], [0.96, 0.62, 43.64], [2.91, 9.18, 42.41], [2.91, 1.84, 41.83], [0.96, 7.37, 41.2], [0.96, 0.05, 40.54], [0.96, 3.1, 40.08], [2.91, 8.39, 39.22], [2.91, 1.44, 38.6], [2.91, 5.72, 38.21], [0.96, 9.82, 37.57], [0.96, 3.8, 37.22], [0.97, 7.12, 36.6], [2.91, 2.18, 35.77], [2.91, 5.17, 35.22], [2.91, 8.17, 34.68], [0.96, 3.23, 33.84], [0.96, 6.55, 33.23], [0.96, 0.53, 32.87], [2.91, 4.62, 32.22], [2.92, 8.9, 31.86], [2.9, 1.93, 31.21], [0.97, 7.23, 30.4], [0.97, 0.01, 29.88], [0.91, 2.99, 29.22], [2.93, 8.5, 28.68], [2.85, 1.4, 27.68], [0.99, 9.69, 26.9], [0.96, 10.95, 43.64], [2.91, 19.51, 42.41], [2.91, 12.17, 41.83], [0.96, 17.71, 41.2], [0.96, 10.38, 40.54], [0.96, 13.44, 40.08], [2.91, 18.72, 39.22], [2.91, 11.78, 38.6], [2.91, 16.05, 38.21], [0.96, 20.15, 37.57], [0.96, 14.13, 37.22], [0.97, 17.45, 36.6], [2.91, 12.51, 35.77], [2.91, 15.51, 35.22], [2.91, 18.5, 34.68], [0.96, 13.56, 33.84], [0.96, 16.88, 33.23], [0.96, 10.86, 32.87], [2.91, 14.97, 32.23], [2.91, 19.26, 31.84], [2.92, 12.3, 31.21], [0.96, 17.58, 30.38], [0.97, 10.31, 29.92], [0.97, 13.32, 29.23], [2.91, 18.87, 28.69], [2.92, 11.52, 28.05], [0.94, 19.97, 26.82]], "relaxed_positions_A": [[0.01, 20.49, 6.77], [1.95, 2.58, 6.76], [1.95, 2.21, 8.6], [1.94, 0.44, 8.62], [3.89, 2.58, 8.64], [0.01, 20.65, 10.63], [1.94, 2.56, 10.61], [1.95, 2.23, 12.54], [1.95, 0.44, 12.54], [0.0, 2.54, 12.54], [0.0, 0.02, 14.49], [1.95, 2.54, 14.49], [1.95, 2.23, 16.44], [1.95, 0.44, 16.44], [0.0, 2.54, 16.44], [0.0, 0.02, 18.39], [1.95, 2.54, 18.39], [1.96, 2.27, 20.39], [1.95, 0.48, 20.44], [0.03, 2.56, 20.34], [3.82, 0.03, 22.27], [2.05, 2.64, 22.3], [1.97, 2.94, 24.37], [2.27, 2.25, 26.05], [0.16, 2.66, 24.13], [0.01, 3.96, 6.77], [1.95, 6.71, 6.76], [1.95, 6.35, 8.6], [1.94, 4.57, 8.62], [3.89, 6.71, 8.64], [0.01, 4.12, 10.63], [1.94, 6.69, 10.61], [1.95, 6.36, 12.54], [1.95, 4.58, 12.54], [0.0, 6.68, 12.54], [0.0, 4.15, 14.49], [1.95, 6.68, 14.49], [1.95, 6.36, 16.44], [1.95, 4.58, 16.44], [0.0, 6.68, 16.44], [0.0, 4.15, 18.39], [1.95, 6.68, 18.39], [1.97, 6.38, 20.28], [1.97, 4.6, 20.31], [0.01, 6.69, 20.32], [0.05, 4.22, 22.23], [1.97, 6.65, 22.28], [2.07, 6.63, 24.08], [2.0, 4.76, 24.37], [-0.0, 6.78, 24.28], [0.01, 8.09, 6.77], [1.95, 10.85, 6.76], [1.95, 10.48, 8.6], [1.94, 8.7, 8.62], [3.89, 10.84, 8.64], [0.01, 8.25, 10.63], [1.94, 10.82, 10.61], [1.95, 10.5, 12.54], [1.95, 8.71, 12.54], [0.0, 10.81, 12.54], [0.0, 8.28, 14.49], [1.95, 10.81, 14.49], [1.95, 10.5, 16.44], [1.95, 8.71, 16.44], [0.0, 10.81, 16.44], [0.0, 8.28, 18.39], [1.95, 10.81, 18.39], [1.95, 10.51, 20.28], [1.95, 8.72, 20.34], [3.88, 10.8, 20.32], [0.06, 8.43, 22.29], [1.9, 10.83, 22.25], [1.99, 10.53, 24.1], [1.95, 8.71, 24.06], [3.83, 10.75, 24.14], [0.01, 12.23, 6.77], [1.95, 14.98, 6.76], [1.95, 14.61, 8.6], [1.94, 12.84, 8.62], [3.89, 14.98, 8.64], [0.01, 12.38, 10.63], [1.94, 14.96, 10.61], [1.95, 14.63, 12.54], [1.95, 12.84, 12.54], [0.0, 14.94, 12.54], [0.0, 12.41, 14.49], [1.95, 14.94, 14.49], [1.95, 14.63, 16.44], [1.95, 12.84, 16.44], [0.0, 14.94, 16.44], [0.0, 12.41, 18.39], [1.95, 14.94, 18.39], [1.93, 14.6, 20.29], [1.93, 12.83, 20.29], [3.88, 14.94, 20.34], [-0.0, 12.44, 22.36], [1.91, 14.8, 22.3], [1.92, 14.53, 24.13], [1.9, 12.76, 24.26], [3.84, 14.81, 24.28], [0.01, 16.36, 6.77], [1.95, 19.11, 6.76], [1.95, 18.75, 8.6], [1.94, 16.97, 8.62], [3.89, 19.11, 8.64], [0.01, 16.52, 10.63], [1.94, 19.09, 10.61], [1.95, 18.76, 12.54], [1.95, 16.98, 12.54], [0.0, 19.07, 12.54], [0.0, 16.55, 14.49], [1.95, 19.07, 14.49], [1.95, 18.76, 16.44], [1.95, 16.98, 16.44], [0.0, 19.07, 16.44], [0.0, 16.55, 18.39], [1.95, 19.07, 18.39], [1.92, 18.77, 20.34], [1.92, 17.01, 20.39], [3.86, 19.14, 20.4], [3.86, 16.47, 22.4], [1.85, 19.13, 22.36], [1.89, 18.57, 24.17], [1.87, 16.83, 24.18], [3.74, 18.96, 24.24], [0.98, 0.61, 43.6], [2.93, 9.16, 42.37], [2.93, 1.82, 41.79], [0.98, 7.36, 41.16], [0.98, 0.04, 40.49], [0.98, 3.09, 40.03], [2.93, 8.37, 39.18], [2.93, 1.43, 38.55], [2.93, 5.7, 38.17], [0.98, 9.81, 37.53], [0.99, 3.78, 37.17], [0.99, 7.11, 36.56], [2.93, 2.16, 35.72], [2.93, 5.16, 35.18], [2.93, 8.15, 34.64], [0.98, 3.22, 33.8], [0.98, 6.53, 33.18], [0.99, 0.51, 32.83], [2.93, 4.61, 32.18], [2.94, 8.88, 31.82], [2.92, 1.94, 31.21], [1.0, 7.22, 30.37], [0.99, -0.03, 29.84], [0.93, 2.96, 29.2], [2.95, 8.45, 28.66], [2.87, 1.38, 27.66], [1.02, 9.65, 26.92], [0.98, 10.94, 43.6], [2.93, 19.49, 42.37], [2.93, 12.15, 41.79], [0.98, 17.69, 41.16], [0.98, 10.37, 40.49], [0.98, 13.42, 40.03], [2.93, 18.71, 39.18], [2.93, 11.76, 38.55], [2.93, 16.03, 38.17], [0.98, 20.14, 37.53], [0.99, 14.11, 37.17], [0.99, 17.44, 36.56], [2.93, 12.5, 35.72], [2.93, 15.49, 35.18], [2.93, 18.48, 34.64], [0.98, 13.55, 33.8], [0.98, 16.87, 33.18], [0.99, 10.84, 32.83], [2.93, 14.96, 32.19], [2.93, 19.24, 31.83], [2.94, 12.3, 31.22], [0.99, 17.59, 30.38], [1.0, 10.28, 29.89], [1.0, 13.29, 29.22], [2.94, 18.8, 28.65], [2.97, 11.49, 28.0], [0.96, 19.98, 26.82]], "largest_force_eV_per_A": 0.032}, "notes_on_the_results": {"warnings": ["The Fermi level has reached r²SCAN's own conduction band, whose carriers hold it back, so the barriers are less sure. The edges are read just behind the relaxed atoms.", "The joined cell has rearranged, moving an atom of O in PbTiO₃ by 2.6 Å, and another search could end elsewhere."]}, "run_times": ["structure search with the learned potential PET-MAD and D3 (179 atoms): 379 s on 16 vCPUs (Intel Xeon).", "r²SCAN+rVV10 potentials and edges of a bulk crystal in our DFT code (5 atoms): 4 s on 16 vCPUs (AMD EPYC).", "HSE06 band edges of a bulk crystal in our DFT code (5 atoms): 10 s on 16 vCPUs (AMD EPYC).", "r²SCAN+rVV10 relaxation of a slab in our DFT code, 5 runs (54 to 179 atoms): 81 to 1,369 s each on 16 vCPUs (AMD EPYC, Intel Xeon).", "r²SCAN+rVV10 single point of a slab in our DFT code, 2 runs (179 atoms): 450 to 459 s each on 60 vCPUs (Intel Xeon).", "r²SCAN+rVV10 single point of a slab in our DFT code, 3 runs (54 to 125 atoms): 95 to 126 s each on 16 vCPUs (AMD EPYC, Intel Xeon)."]}